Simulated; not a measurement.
{"material": "R-3m KLaTe₂(10-14) on F-43m AgI(110)", "family": "junctions of semiconductors and insulators", "design": {"substrate": "AgI", "film": "KLaTe2", "fit": 1}, "method": "One abrupt interface between two stoichiometric slabs in vacuum, at 0 K, with the film strained to the substrate. Indices are on the axes of each space group's standard setting. Each crystal was relaxed beforehand in r²SCAN+rVV10 in VASP. The learned potential PET-MAD ranked its faces and endings, and with D3 chose the arrangement, and but for magnetic metals and some other magnets set the film's thinning and inner displacements and each slab's far face, which DFT holds as they are. r²SCAN+rVV10 in our DFT code (PAW, 480 eV, dipole correction) relaxed up to 6 Å on each side of the interface, and the same atoms of each slab alone, for up to three pairs of endings. The values are those of the pair with the highest work of separation less the cost of its two cuts, which is the potential's less what the bare slabs gain in DFT. Band edges are those of the unstrained bulk crystals in HSE06, plus any spin–orbit shift from r²SCAN in VASP, lined up by the atoms' potentials in each slab's middle, and followed to the interface along any field there.", "check_against_measurements": {"summary": "The valence offsets were compared with published measurements on 103 pairs, whatever face was measured, and the conduction offsets on 40, many of them derived from measured gaps. They were 0.91 and 0.93 eV off (root mean square). Half of the valence offsets were within 0.38 eV, but 19 missed by over 1 eV, and the worst by 3.9 eV. Sorted afterwards, those with a face that is said to be made neutral by a partly filled plane, or with a warning of a field, did no better than predicting no change, and those with a gap of over 6 eV were about 1.2 eV off. The work and the dipole are unchecked. About a fifth of the library was added after this comparison: most of its magnets, ordered alloys and semimetals, every crystal of over 24 atoms, and those with Pr, Nd or a noble gas.", "properties": {"valence offset": {"bar": "missed, with a mean error in a change of 0.92 eV, against a bar of 0.35 and 1.76 for predicting no change", "least_change_taken_as_resolved": "0.95 eV"}, "conduction offset": {"bar": "missed, with a mean error in a change of 0.70 eV, against a bar of 0.35 and 1.42 for predicting no change", "least_change_taken_as_resolved": "0.95 eV"}}}, "known_limit": "Our DFT code often warns that a k-mesh, which is shifted off Γ, lacks the crystal's symmetry. For 107 bulk crystals with that warning, the HSE06 gaps were within 0.1 eV of VASP's. Its effect on the slabs is untested.", "warnings": ["Nothing tests how far the two crystals would react in time, or whether this interface could be grown. Other faces, endings or oxygen contents can give very different values."], "caution": "Some of these results are doubtful; see the notes after them.", "substrate": {"formula": "AgI", "space_group": "F-43m", "lattice_lengths_A": [6.512, 6.512, 6.512], "face": "(110)", "cells_in_the_ending": 1, "outer_planes_before_relaxing": "AgI, AgI at 2.3 Å", "on_the_relaxed_bare_face": "each element's outermost atom lies at a depth of 0.0 Å for I and 1.3 Å for Ag", "hse06_gap_eV": 2.28, "r2scan_rvv10_gap_without_spin_orbit_coupling_eV": 1.75, "spin_orbit_coupling_included": true, "bare_ionisation_energy_eV": 6.18, "bare_electron_affinity_eV": 3.9}, "film": {"formula": "KLaTe2", "space_group": "R-3m", "lattice_lengths_A": [4.692, 4.692, 24.261], "face": "(10-14)", "cells_in_the_ending": 1, "outer_planes_before_relaxing": "KLaTe₂, KLaTe₂ at 3.5 Å", "on_the_relaxed_bare_face": "each element's outermost atom lies at a depth of 0.0 Å for Te, 0.1 Å for K and 0.4 Å for La", "note": "The lattice lengths are the unstrained crystal's, and the bare levels the strained film's.", "hse06_gap_eV": 1.96, "r2scan_rvv10_gap_without_spin_orbit_coupling_eV": 1.93, "spin_orbit_coupling_included": true, "bare_ionisation_energy_eV": 4.81, "bare_electron_affinity_eV": 2.85}, "fit": "2 cells of KLaTe₂(10-14) on 3 of AgI(110), with [1-210] along [1-10], in 90.0 Å² and 96 atoms; the film is strained by +0.4% and −1.8% in the plane and +0.4% along its normal", "values": {"valence_offset_eV": 0.33, "conduction_offset_eV": 0.02, "work_of_separation_J_per_m2": 0.46, "shortest_distance_across_A": 2.73, "interface_dipole_eV": -1.03, "alignment": "between types I and II, as the two conduction edges are nearly level"}, "standard_errors": {}, "definitions": {"valence_offset_eV": "The film's valence edge less the substrate's.", "conduction_offset_eV": "The film's conduction edge less the substrate's.", "work_of_separation_J_per_m2": "The energy to part the interface into two relaxed slabs, with the film still strained.", "shortest_distance_across_A": "The shortest distance between an atom of the substrate and one of the film.", "interface_dipole_eV": "How far joining raises the film's levels against the substrate's, from where a common vacuum level puts them."}, "search": ["the learned potential PET-MAD, with D3's dispersion, relaxed 32 placings, and has a work of separation of 0.45 J/m² for this one", "AgI ends, before relaxing and in one cell of its face, in AgI, AgI at 2.3 Å", "KLaTe₂ ends, before relaxing and in one cell of its face, in KLaTe₂, KLaTe₂ at 3.5 Å"], "other_endings": [], "bonding": "shortest distance across 2.73 Å (Te–Ag, the film's atom first); contacts within 1.17 times their covalent radii and 0.7 Å of both atoms' shortest: Te–Ag 3.3 per nm² at 2.73–2.76 Å, K–I 1.1 per nm² at 3.25 Å, La–I 2.2 per nm² at 3.29–3.33 Å", "structure": {"cell_A": [[4.605, 0.0, 0.0], [0.0, 19.537, 0.0], [0.0, 0.0, 50.4]], "symbols": "Ag I Ag I Ag I Ag I Ag I Ag I Ag I Ag I Ag I Ag I Ag I Ag I Ag I Ag I Ag I Ag I Ag I Ag I Ag I Ag I Ag I Ag I Ag I Ag I Te K La Te Te K La Te Te K La Te Te K La Te Te K La Te Te K La Te Te K La Te Te K La Te Te K La Te Te K La Te Te K La Te Te K La Te", "substrate_atoms": 48, "positions_from_the_learned_potential_A": [[1.87, 2.56, 8.46], [4.21, 1.72, 7.13], [0.27, 0.2, 9.35], [2.48, 5.03, 9.63], [2.3, 3.26, 11.83], [0.0, 1.63, 11.83], [0.0, 0.0, 14.13], [2.3, 4.88, 14.13], [2.3, 3.26, 16.44], [0.0, 1.63, 16.44], [0.0, 0.0, 18.74], [2.3, 4.88, 18.74], [2.12, 3.24, 20.99], [4.44, 1.67, 20.98], [4.43, 0.6, 23.63], [2.14, 5.07, 23.1], [1.87, 9.07, 8.46], [4.21, 8.23, 7.13], [0.27, 6.71, 9.35], [2.48, 11.54, 9.63], [2.3, 9.77, 11.83], [0.0, 8.14, 11.83], [0.0, 6.51, 14.13], [2.3, 11.4, 14.13], [2.3, 9.77, 16.44], [0.0, 8.14, 16.44], [0.0, 6.51, 18.74], [2.3, 11.4, 18.74], [2.12, 9.34, 20.57], [4.43, 7.93, 21.14], [4.44, 6.61, 23.74], [2.17, 10.94, 23.0], [1.87, 15.58, 8.46], [4.21, 14.74, 7.13], [0.27, 13.23, 9.35], [2.48, 18.06, 9.63], [2.3, 16.28, 11.83], [0.0, 14.65, 11.83], [0.0, 13.02, 14.13], [2.3, 17.91, 14.13], [2.3, 16.28, 16.44], [0.0, 14.65, 16.44], [0.0, 13.02, 18.74], [2.3, 17.91, 18.74], [2.24, 16.27, 21.08], [4.54, 14.53, 21.36], [4.48, 12.64, 23.55], [2.13, 18.36, 23.13], [2.12, 5.91, 43.27], [4.42, 13.01, 43.12], [4.42, 8.01, 42.89], [2.12, 10.29, 42.96], [4.41, 8.15, 39.76], [2.12, 5.51, 39.74], [2.12, 10.43, 39.73], [4.42, 12.66, 39.6], [2.12, 10.45, 36.48], [4.42, 7.81, 36.35], [4.42, 12.7, 36.35], [2.12, 5.17, 36.21], [4.42, 12.72, 33.09], [2.12, 10.08, 32.96], [2.12, 5.2, 32.96], [4.42, 7.44, 32.82], [2.13, 5.25, 29.71], [4.43, 12.41, 29.67], [4.43, 7.5, 29.55], [2.12, 9.74, 29.39], [4.44, 7.7, 26.26], [2.14, 4.77, 26.32], [2.13, 10.01, 26.15], [4.43, 12.23, 26.29], [2.12, 15.68, 43.27], [4.42, 3.24, 43.12], [4.42, 17.77, 42.89], [2.12, 0.52, 42.96], [4.41, 17.92, 39.76], [2.12, 15.28, 39.74], [2.12, 0.66, 39.73], [4.42, 2.89, 39.6], [2.12, 0.68, 36.48], [4.42, 17.58, 36.35], [4.42, 2.93, 36.35], [2.12, 14.94, 36.21], [4.42, 2.95, 33.09], [2.12, 0.31, 32.96], [2.12, 14.96, 32.96], [4.42, 17.21, 32.82], [2.13, 14.98, 29.74], [4.42, 2.54, 29.54], [4.43, 17.21, 29.61], [2.12, 19.49, 29.48], [4.43, 17.22, 26.47], [2.13, 14.77, 25.97], [2.13, 19.41, 26.28], [4.43, 2.09, 25.93]], "relaxed_positions_A": [[1.87, 2.56, 8.46], [4.21, 1.72, 7.13], [0.27, 0.2, 9.35], [2.48, 5.03, 9.63], [2.3, 3.26, 11.83], [0.0, 1.63, 11.83], [0.0, 0.0, 14.13], [2.3, 4.88, 14.13], [2.3, 3.26, 16.44], [0.0, 1.63, 16.44], [0.0, 0.0, 18.74], [2.3, 4.88, 18.74], [2.13, 3.23, 21.01], [4.45, 1.68, 20.98], [4.43, 0.6, 23.63], [2.14, 5.08, 23.08], [1.87, 9.07, 8.46], [4.21, 8.23, 7.13], [0.27, 6.71, 9.35], [2.48, 11.54, 9.63], [2.3, 9.77, 11.83], [0.0, 8.14, 11.83], [0.0, 6.51, 14.13], [2.3, 11.4, 14.13], [2.3, 9.77, 16.44], [0.0, 8.14, 16.44], [0.0, 6.51, 18.74], [2.3, 11.4, 18.74], [2.12, 9.31, 20.53], [4.43, 7.93, 21.13], [4.44, 6.62, 23.75], [2.17, 10.91, 22.97], [1.87, 15.58, 8.46], [4.21, 14.74, 7.13], [0.27, 13.23, 9.35], [2.48, 18.06, 9.63], [2.3, 16.28, 11.83], [0.0, 14.65, 11.83], [0.0, 13.02, 14.13], [2.3, 17.91, 14.13], [2.3, 16.28, 16.44], [0.0, 14.65, 16.44], [0.0, 13.02, 18.74], [2.3, 17.91, 18.74], [2.24, 16.24, 21.09], [4.54, 14.51, 21.36], [4.48, 12.6, 23.57], [2.14, 18.36, 23.1], [2.12, 5.94, 43.29], [4.43, 13.04, 43.13], [4.43, 8.04, 42.9], [2.13, 10.32, 42.98], [4.42, 8.18, 39.77], [2.12, 5.54, 39.75], [2.13, 10.46, 39.75], [4.43, 12.69, 39.61], [2.12, 10.48, 36.5], [4.43, 7.84, 36.36], [4.43, 12.73, 36.36], [2.13, 5.2, 36.22], [4.43, 12.75, 33.11], [2.13, 10.11, 32.97], [2.13, 5.23, 32.97], [4.43, 7.47, 32.83], [2.13, 5.26, 29.71], [4.43, 12.42, 29.68], [4.43, 7.52, 29.57], [2.13, 9.76, 29.39], [4.43, 7.7, 26.26], [2.13, 4.78, 26.32], [2.13, 10.02, 26.14], [4.44, 12.24, 26.31], [2.12, 15.71, 43.29], [4.43, 3.27, 43.13], [4.43, 17.8, 42.9], [2.13, 0.55, 42.98], [4.42, 17.95, 39.77], [2.12, 15.31, 39.75], [2.13, 0.69, 39.75], [4.43, 2.92, 39.61], [2.12, 0.71, 36.5], [4.43, 17.61, 36.36], [4.43, 2.96, 36.36], [2.13, 14.97, 36.22], [4.43, 2.98, 33.11], [2.13, 0.34, 32.97], [2.13, 14.99, 32.97], [4.43, 17.24, 32.83], [2.13, 14.99, 29.74], [4.43, 2.56, 29.55], [4.43, 17.23, 29.62], [2.13, 19.51, 29.48], [4.43, 17.22, 26.45], [2.13, 14.78, 25.97], [2.13, 19.41, 26.26], [4.43, 2.1, 25.92]], "largest_force_eV_per_A": 0.027}, "notes_on_the_results": {"warnings": ["Alone, the slab of AgI has rearranged, moving an atom of Ag by 1.5 Å. Its bare levels are that slab's, and the work is measured against it."]}, "run_times": ["structure search with the learned potential PET-MAD and D3 (96 atoms): 153 s on 16 vCPUs (AMD EPYC).", "r²SCAN+rVV10 potentials and edges of a bulk crystal in our DFT code, 2 runs (2 to 4 atoms): 5 to 6 s each on 16 vCPUs (AMD EPYC).", "HSE06 band edges of a bulk crystal in our DFT code, 2 runs (2 to 4 atoms): 8 to 9 s each on 16 vCPUs (AMD EPYC).", "r²SCAN+rVV10 relaxation of a slab in our DFT code, 3 runs (48 to 96 atoms): 43 to 298 s each on 16 vCPUs (AMD EPYC).", "r²SCAN+rVV10 single point of a slab in our DFT code, 3 runs (48 to 96 atoms): 28 to 279 s each on 16 vCPUs (AMD EPYC, Intel Xeon)."]}